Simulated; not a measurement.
{"formula": "Na3Ir2O6", "space_group": "R-3", "property": "magnetic ground state among collinear orders", "method": {"name": "r²SCAN", "program": "The DFT code, and the DFT code for spin–orbit coupling, in r²SCAN's locally collinear form", "known_error": "On insulators without a U in our tests, it told rightly whether a magnet has a net moment or is an antiferromagnet in 124 of 135, missed measured ordered moments by 0.4 μB on average, and gave an order to 9 of 22 that really have none. Its competing phases and elements may have used any of our builds. Put on one zero, their energies agreed within 0.13 meV per atom in nine of ten, but about one magnetic run in fifty ended in another state."}, "notes": ["The moments are spins alone, and a site's is that within a sphere whose radius is about 0.4 of its atom's shortest bond. That holds only a third to three quarters of a 4d or 5d ion's spin.", "A label such as Ir1 counts that element's sites, in the structure's order.", "The values with spin–orbit coupling rest on a further run, with no atom moved and the spins started along c. All the others leave it out.", "With spin–orbit coupling a gap in r²SCAN is usually too narrow, so it needn't be nearer the real one than the gap without.", "The magnetic orders were compared without spin–orbit coupling, which is strong on Ir, and can change which is lowest."], "caution": "Some of these results are doubtful; see the notes after them.", "structure": {"cell": {"a": 9.745, "c": 10.519}, "sites": [["Na", "18f", 0.0224, 0.3951, 0.3608], ["Ir", "3a", 0, 0, 0], ["Ir", "3b", 0, 0, 0.5], ["Ir", "6c", 0, 0, 0.2405], ["O", "18f", 0.0141, 0.1554, 0.3686], ["O", "18f", 0.0211, 0.1688, 0.8811]], "relaxed_in": "r²SCAN", "starting_structure": "a guess, made by putting other elements into another crystal's structure, and relaxing or resizing it with learned potentials"}, "values": {"magnetic_order": "ferrimagnetic", "kind_of_order_is_decided_in_this_method": true, "net_moment_μB_per_formula_unit": 0.0, "site_moments_μB": {"Ir1": 0.24, "Ir2": -0.34, "Ir3": [0.43, -0.38], "O1": [0.03, -0.12], "O2": [0.13, -0.01]}, "with_spin_orbit": {"sizes_of_spin_moments_μB": {"Ir": {"from": 0.12, "to": 0.19}}, "net_spin_moment_μB_per_formula_unit": 0.76}, "without_it_on_the_same_k_points": {"sizes_of_spin_moments_μB": {"Ir": {"from": 0.24, "to": 0.44}}, "net_spin_moment_μB_per_formula_unit": 0.0}, "list_of_orders": [{"order": "spins opposed in half of the Ir2–Ir3 pairs at 2.74 Å and all of the Ir3–Ir3 pairs at 5.47 Å (0.3 μB on only 3/4 of the Ir)", "energy_meV_per_magnetic_atom": -16.1}, {"order": "spins opposed in all of the Ir1–Ir2 pairs at 5.26 Å and 1/3 at 5.89 Å (0.4 μB on only half of the Ir)", "energy_meV_per_magnetic_atom": -10.3}, {"order": "spins opposed in all of the Ir1–Ir2 pairs at 5.26 Å and all at 5.89 Å (0.4 μB on only half of the Ir)", "energy_meV_per_magnetic_atom": -10.0}, {"order": "no moments", "energy_meV_per_magnetic_atom": 0}]}, "ground_state": {"method": "r²SCAN", "program": "The DFT code, and the DFT code for spin–orbit coupling, in r²SCAN's locally collinear form", "energy_above_hull_meV_per_atom": 74}, "notes_on_the_results": {"notes": ["By their coarse meshes of k-points, the list's energies can be several meV off.", "Spins are opposed in half of the Ir1–Ir3 pairs at 2.53 Å and in half of the Ir2–Ir3 pairs at 2.73 Å.", "This is the lowest state found from 13 collinear starts. The list's distances and energies, per Ir, are from rougher runs with fewer k-points, on the structure relaxed from parallel spins. The order that ends lowest has half of Ir1–Ir3 at 2.52 Å, half of Ir2–Ir3 at 2.74 Å, all of Ir1–Ir2 at 5.26 Å, all of Ir3–Ir3 at 5.47 Å and all of Ir1–Ir2 at 5.89 Å opposed. With the two compared states relaxed and with the full k-points, this state lies 21 meV per Ir below the state without moments. The list leaves out further states, from −9.7 up.", "In its magnetic order, a distortion shifts atoms by up to 0.02 Å, which is averaged out in the structure that is given.", "Without a U, the gap in r²SCAN of a compound with moments on an open d shell can be several times too narrow.", "The two runs' gaps are none with the coupling and 0.15 eV without it, where one under 0.05 eV counts as none. The run with the coupling was started afresh, and also from larger moments. The starts ended within 0.1 meV per atom of each other, and the first is given. With the coupling, single spins ended up to 180° from their starting order and axis, so its changes include that.", "With spin–orbit coupling, Ir's spin density can point many ways within each atom, and r²SCAN has no unique form for that. The run with it takes the locally collinear form, which follows the spin's direction at each point. The gap and Ir's spin can depend strongly on that choice, and on the code. The projected form, which is the DFT code's default and takes only the spin along one axis, tends to give narrower gaps, and the multicollinear form wider ones. None is known to be the most accurate.", "The integral of the spin density's size, whatever its direction, is 0.82 μB per formula unit with the coupling and 1.56 without it."]}}